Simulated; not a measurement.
{"formula": "La3AtO7", "space_group": "Cmcm", "property": "band gap", "method": {"name": "HSE06, without phonons or spin–orbit coupling, but for the values that name the coupling", "program": "dft", "known_error": "We have no test against measurement on compounds of Po or At, and in our tests on 56 of Tl, Pb or Bi, HSE06 without spin–orbit coupling missed the measured gap by 0.5 eV on average, and was usually too wide."}, "notes": ["The change that spin–orbit coupling makes to the gap is from HSE06 made self-consistent with it.", "In our tests on 16 gaps under 4 eV, HSE06 with the coupling was 0.2 eV narrower than measured on average, and it can be 1 eV narrower in an ionic crystal.", "Coordinates of k are in the reciprocal axes of the conventional cell.", "The remaining notes are on the crystal's structure and ground state.", "Nearly all the compounds of At from which the hull is built are copies of like elements' compounds, so a missing competing phase is likelier than usual.", "Spin–orbit coupling, left out unless a result names it, is strong in At. In our r²SCAN tests it raised four astatides' formation energies by 0.2 eV per At atom, lowered KAtF₄'s by as much, and narrowed the astatides' gaps by up to 0.9 eV."], "values": {"band_gap_eV": 2.9, "gap_type": "indirect", "valence_top_at": "zone-boundary point k = (0, 1, 0)", "conduction_bottom_at": "Γ", "least_direct_gap_eV": 2.99, "least_direct_gap_at": "zone-boundary point k = (0, 1, 0)", "band_gap_with_spin_orbit_eV": 2.02, "least_direct_gap_with_spin_orbit_eV": 2.18}, "structure": {"cell": {"a": 7.916, "b": 11.289, "c": 8.038}, "sites": [["La", "4a", 0, 0, 0], ["La", "8g", 0.2363, 0.2627, 0.25], ["At", "4b", 0, 0.5, 0], ["O", "4c", 0, 0.1355, 0.25], ["O", "4c", 0, 0.4276, 0.25], ["O", "4c", 0, 0.8711, 0.25], ["O", "16h", 0.2034, 0.3757, 0.528]], "relaxed_in": "r²SCAN", "starting_structure": "a guess, made by putting other elements into another crystal's structure, with its cell estimated from like compounds, by learned potentials and a fit to DFT's volumes"}, "ground_state": {"method": "r²SCAN", "program": "dft", "energy_above_hull_meV_per_atom": 0, "band_gap_eV": 2.31, "band_gap_with_spin_orbit_eV": 1.53, "magnetic_order": "none"}, "run_times": {"this_property": ["HSE06 single point with band energies (22 atoms, 36 k-points, bands at 2 k-points): 31 s on 16 vCPUs (AMD EPYC).", "HSE06 single point (22 atoms, 16 k-points): 19 s on 16 vCPUs (Intel Xeon).", "HSE06+SOC single point (22 atoms, 16 k-points): 10 min on 16 vCPUs (Intel Xeon).", "Together these used 2.9 vCPU-hours."]}}